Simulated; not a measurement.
{"formula": "Li2PaS3", "space_group": "C2/m", "property": "effective masses", "method": {"name": "r²SCAN without spin–orbit coupling or phonons, as the bare bands' conductivity masses, averaged over each edge's carriers at 300 K", "program": "The DFT code and BoltzTraP2 26.3.1", "known_error": "We have no test on magnets or on bands as narrow as its holes', whose masses depend strongly on the functional, and whose real carriers often hop as small polarons."}, "notes": ["A carrier's mass is the harmonic mean over directions.", "The distance to the next band is the least at one k-point, among the states within 0.1 eV of the edge.", "The moments are held in their order, which a real crystal may have lost at 300 K. Another order, even of nearly the same energy, can halve or double a heavy mass.", "Values are capped at 50 mₑ. A heavier mass is only rough, and the interpolation's noise can make it far too light.", "In reality an actinide's 5f bands are much changed by spin–orbit coupling and by correlation, which are left out, so the figures for any edge that is made of them are only a rough guide.", "Coordinates of k are in the reciprocal axes of the conventional cell.", "The remaining notes are on the crystal's structure and ground state.", "Few compounds of Pa have been made, so a missing competing phase is likelier than usual.", "A partly filled 5f shell has several states in r²SCAN, and a calculation can end in one that is up to 0.1 eV per atom above the lowest, with another gap and another ranking of the magnetic orders.", "r²SCAN puts the filled 5f levels of protactinium too high and the empty ones too low, so the real gap may be much wider than r²SCAN's.", "With spin–orbit coupling a gap in r²SCAN is usually too narrow, so it needn't be nearer the real one than the gap without.", "r²SCAN can choose the wrong magnetic order, or give one to a crystal that really has none."], "caution": "Some of these results are doubtful; see the notes after them.", "values": {"electron_mass_mₑ": 2.9, "electron_masses_by_direction_mₑ": {"at 9° from [101]": 1.7, "at 7° from [10−1]": 4.5, "along b": 4.6}, "electron_density_of_states_mass_mₑ": 5.1, "effective_density_of_conduction_states_at_300_K_per_cm3": 2.9e+20, "conduction_bottom_at": "zone-boundary point k = (0, 1, 0)", "distance_to_the_next_conduction_band_of_its_spin_eV": 0.02, "hole_mass_mₑ": "over 50", "hole_masses_by_direction_mₑ": {"at 2° from c": "over 50", "at 2° from the normal to the bc plane": "over 50", "along b": "over 50"}, "hole_density_of_states_mass_mₑ": 28, "effective_density_of_valence_states_at_300_K_per_cm3": 3.7e+21, "valence_top_at": "zone-boundary point k = (0, 1, 0)", "distance_to_the_next_valence_band_of_its_spin_eV": 2.22}, "structure": {"cell": {"a": 6.821, "b": 11.793, "c": 6.573, "beta": 110.36}, "sites": [["Li", "2a", 0, 0, 0], ["Li", "2d", 0, 0.5, 0.5], ["Li", "4g", 0, 0.3349, 0], ["Pa", "4h", 0, 0.1667, 0.5], ["S", "4i", 0.2443, 0, 0.7543], ["S", "8j", 0.2469, 0.1695, 0.2507]], "relaxed_in": "r²SCAN", "starting_structure": "a guess, made by putting other elements into another crystal's structure, and relaxing or resizing it with learned potentials"}, "ground_state": {"method": "r²SCAN", "program": "dft", "energy_above_hull_meV_per_atom": 0, "magnetic_order": "antiferromagnetic"}, "notes_on_the_results": {"notes": ["Holes, whose edge lies at the zone-boundary point k = (0, 1, 0): 57 mₑ at 2° from c, 390 at 2° from the normal to the bc plane and 400 along b, with a harmonic mean of 130. Their density-of-states mass, with all bands and valleys, is 27.8 mₑ. At the edge's own wavevector, the next band of its spin lies 2.32 eV lower. Among the states within 0.1 eV of the edge, that vertical distance falls to about 2.22 eV.", "The gap of these bands, 0.66 eV, is well under HSE06's, 1.93, so their edges may be other states than the real ones, or have other shapes.", "The remaining notes are on the crystal's structure and ground state.", "The ground state's moments on protactinium are the spins alone, without the orbital moments that spin–orbit coupling brings. The real moments on protactinium, and their order, may be quite different, or they may vanish.", "Against the structure on which the magnetic orders were first compared, the lowest one's relaxation strains the crystal by up to 2.5% and shifts atoms by up to 0.06 Å."]}, "run_times": {"this_property": ["r²SCAN single point with band energies, 5 runs (12 atoms, 180 k-points, spin-polarised): from 14 s (bands at 34 k-points) to 71 s (bands at 320 k-points) on 16 vCPUs, summing to 3.0 min.", "BoltzTraP2, band interpolation and Boltzmann transport (12 atoms, 10 bands, 340 irreducible k-points): 7 s on 4 vCPUs (AMD EPYC).", "Together these used 49 vCPU-minutes."]}}